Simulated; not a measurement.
{"property": "nucleation of a metal on a surface: a small cluster, flat against heaped", "metal": "Sn", "atoms": 2, "substrate": "monolayer MoSe₂", "series": ["Sn clusters on monolayer MoSe₂, by the number of atoms", "Clusters of 2 atoms on monolayer MoSe₂, by the metal", "Clusters of 2 Sn atoms, by the substrate"], "slab": "It's one free-standing layer. Its cell has 48 atoms.", "method": "Plane-wave PAW DFT in our DFT code, with a dipole correction, a 2×2 k-mesh and 0.03 eV of Gaussian smearing, from which the energies are extrapolated to none. r²SCAN+rVV10 (cutoff 450 eV) chose the structures. PBEsol (420 eV) and rev-vdW-DF2 (420 eV) relaxed those again wherever they give a value, with no wider search. Each of these has its own lattice constant. HSE06+D3(BJ) (420 eV) gives single points on r²SCAN+rVV10's structures. In our DFT code each final energy had a search for lower electronic states with collinear spins, which doesn't try every magnetic order. There is no spin–orbit, zero-point or thermal term, and no vibrations were calculated. The free atom is in each method's lowest state, which needn't be the real atom's.", "search": "The learned potentials PET-MAD-S v1.6.0 and PET-OMat-S v1.0.0 (with D3) and a third one relaxed 350 random, grown and altered starts, and any that split or came within 4.3 Å of its periodic image was dropped. r²SCAN+rVV10 at 450 eV on a 1×1 k-mesh shifted off Γ began to relax 9 of their low structures, and went on with 4, of which 1 had the full settings. A potential also chose some of the relaxations' steps, but every structure here ends on DFT's own forces (at most 0.06 eV/Å, or 0.08 in the other relaxed methods).", "definitions": "A cluster is heaped if an atom sits on top of others, or stands over 1.2 Å above one and clearly further from the slab, so an upright one counts. Any other is called flat, and can be tilted, puckered or even three-dimensional. Either may be a saddle. One under which a bond of the slab has parted counts apart, as reacted. Reactions, alloying and defects weren't searched for. But for their difference, the energies are of the lower of flat and heaped, and a positive binding is a gain.", "known_errors": "This method missed our own marks against measurements. In r²SCAN+rVV10, dimers' binding on metals had a median error of 47% (0.09 eV; always guessing the measured median gives 34%), too strong in 6 of 14, with the right sign in 10 of 11 changes over 0.1 eV. Lone atoms' binding, nearly all on metals, had a median error of 26% (0.53 eV; always guessing the measured median gives 15%), too strong in 21 of 26, with the right sign in 48 of 62 changes over 0.1 eV. Whether the flat cluster of six is the lower gave the observed wetting in 50 of 59 pairs, and wrongly said 'wets' in 9 and 'does not wet' in 0, while guessing that metals alone are wetted gets 50. No nitride, silica or passivated face was among these. A search of twice the effort from another seed, on 25 random pairs of this sort, ended over 0.1 eV lower for 8 of 129 structures and as much higher for 1 (by at most 1.2 eV, or 11% of that one's binding against free atoms). It found 6 forms that the first hadn't, and missed 3. With a denser mesh (and a metal one layer thicker) or a wider sheet, the binding per atom of 12 clusters of four against free atoms moved by at most 0.09 eV (2%). Heaped less flat moved by at most 0.11 eV (10% of its mean size), but for one case whose new search missed the lowest heap, by 2.0 eV.", "doubts": ["Some of these results are doubtful; see the notes after them."], "energies_eV": {"binding per atom, against lone adatoms": {"r²SCAN+rVV10": 0.79, "PBEsol": 0.95, "rev-vdW-DF2": 0.86, "HSE06+D3(BJ)": 0.82}, "binding of the last atom, against a lone adatom": {"r²SCAN+rVV10": 1.58, "PBEsol": 1.9, "rev-vdW-DF2": 1.73, "HSE06+D3(BJ)": 1.63}, "binding per atom, against free atoms": {"r²SCAN+rVV10": 1.91, "PBEsol": 2.08, "rev-vdW-DF2": 1.98, "HSE06+D3(BJ)": 2.14}}, "agreement_on_the_sign": {"binding per atom, against lone adatoms": "all 4 methods agree"}, "forms_not_found": {"heaped": "Of the heaped structures that r²SCAN+rVV10 followed, 1 became flat."}, "structures_in_r²SCAN+rVV10": {"surface_cell_ang": [[13.22, 0.0], [6.61, 11.44]], "flat": {"shape": "a line", "raised_atoms": 0, "distances_between_neighbours_ang": [2.81], "each_atom's_nearest_in_the_slab_ang": ["Se 2.70", "Se 2.69"], "heights_over_the_clean_slab's_highest_atom_but_H_ang": [2.64, 2.64], "largest_move_of_a_slab_atom_but_H_ang": 0.06, "bader_charge_e": 0.33, "atoms'_Hirshfeld_moments_muB": [0.0, 0.0], "moment_of_the_cell_muB": 0.0, "highest_filled_and_lowest_empty_level_on_the_mesh_from_the_vacuum_eV": [-4.68, -3.92], "binding_within_the_cluster_lifted_off_and_frozen_eV": 2.54, "binding_of_that_frozen_cluster_to_the_slab_eV": 1.27, "distance_to_its_periodic_image_ang": 10.4, "atoms_from_its_middle_ang": ["Sn 1.41 0.01 0.00", "Sn -1.41 -0.01 0.00"], "nearest_slab_atoms_ang": ["Se -1.62 -0.16 -2.68", "Se 1.61 -0.17 -2.68"]}}, "states_in_HSE06+D3(BJ)": {"flat": {"moment_of_the_cell_muB": 0.0, "highest_filled_and_lowest_empty_level_on_the_mesh_from_the_vacuum_eV": [-4.7, -3.73]}, "clean slab": {"band_edges_from_the_vacuum_on_a_3x3_mesh_through_Gamma_eV": [-5.72, -3.81]}}, "lone_adatom": {"binding_against_the_free_atom_eV": {"r²SCAN+rVV10": 1.12, "PBEsol": 1.13, "rev-vdW-DF2": 1.12, "HSE06+D3(BJ)": 1.32}, "in_r²SCAN+rVV10": {"each_atom's_nearest_in_the_slab_ang": ["Se 2.65"], "heights_over_the_clean_slab's_highest_atom_but_H_ang": [2.61], "largest_move_of_a_slab_atom_but_H_ang": 0.04, "bader_charge_e": 0.25, "atoms'_Hirshfeld_moments_muB": [1.4], "moment_of_the_cell_muB": 2.0, "highest_filled_and_lowest_empty_level_on_the_mesh_from_the_vacuum_eV": [-4.61, -3.78]}}, "free_atom's_unpaired_electrons": {"r²SCAN+rVV10": 2.0, "PBEsol": 2.0, "rev-vdW-DF2": 2.0, "HSE06+D3(BJ)": 2.0, "r²SCAN+rVV10 in VASP": 2.0}, "clean_slab_in_r²SCAN+rVV10": {"band_edges_from_the_vacuum_on_a_3x3_mesh_through_Gamma_eV": [-5.58, -4.01]}, "notes_on_the_results": {"doubts": ["The program questioned the state or energy of the free atom in PBEsol (fractionally_occupied_shell) and the free atom in rev-vdW-DF2 (fractionally_occupied_shell)."]}, "run_times": ["relaxations with a learned potential, and not DFT, 5 runs (49 to 50 atoms): 1 to 21 s each on one shared H100.", "search for a cluster's structures on the learned potential PET-MAD-S v1.6.0, 2 runs (49 to 50 atoms): 77 to 137 s each on 8 vCPUs (Intel Xeon).", "search for a cluster's structures on the learned potential PET-OMat-S v1.0.0, 2 runs (49 to 50 atoms): 49 to 214 s each on 8 vCPUs (AMD EPYC, Intel Xeon).", "r²SCAN+rVV10 points of a first look at a cluster, in our DFT code, 5 runs (49 to 50 atoms): 11 to 14 s each on one H100.", "r²SCAN+rVV10 points of a first look at a cluster (first steps chosen on PET-MAD-S v1.6.0, corrected to them), in our DFT code, 3 runs (49 to 50 atoms): 17 to 27 s each on one H100.", "r²SCAN+rVV10 points of a first look at a cluster (first steps chosen on PET-OMat-S v1.0.0, corrected to them), in our DFT code, 5 runs (49 to 50 atoms): 17 to 19 s each on one H100.", "r²SCAN+rVV10 points that relax a cluster (first steps chosen on PET-OMat-S v1.0.0, corrected to them), in our DFT code, 4 runs (49 to 50 atoms): 13 to 93 s each on one H100.", "r²SCAN+rVV10 points that relax a cluster, in our DFT code, 2 runs (49 to 50 atoms): 19 to 29 s each on one H100.", "r²SCAN+rVV10 points that relax a cluster, with the search for lower states (first steps chosen on PET-OMat-S v1.0.0, corrected to them), in our DFT code, 2 runs (49 to 50 atoms): 27 to 29 s each on one H100.", "PBEsol points that relax a cluster, with the search for lower states (first steps chosen on PET-OMat-S v1.0.0, corrected to them), in our DFT code, 2 runs (49 to 50 atoms): 20 to 28 s each on one H100.", "rev-vdW-DF2 points that relax a cluster, with the search for lower states (first steps chosen on PET-OMat-S v1.0.0, corrected to them), in our DFT code, 2 runs (49 to 50 atoms): 25 to 32 s each on one H100.", "HSE06+D3(BJ) single point of a cluster on its slab, with the search for lower states, in our DFT code, 2 runs (49 to 50 atoms): 40 to 52 s each on one H100.", "r²SCAN+rVV10 single points of a cluster lifted off its slab, with the search for lower states, in our DFT code (2 atoms): 14 s on one H100.", "r²SCAN+rVV10 scan of a sheet's lattice constant in our DFT code (3 atoms): 17 s on 8 vCPUs (AMD EPYC).", "r²SCAN+rVV10 relaxation of a clean slab in our DFT code (48 atoms): 261 s on 16 vCPUs (AMD EPYC).", "test of whether clusters break a slab's bonds, on the learned potential PET-MAD-S v1.6.0 (52 atoms): 40 s on 4 vCPUs (Intel Xeon).", "test of whether clusters break a slab's bonds, on the learned potential PET-OMat-S v1.0.0 (52 atoms): 38 s on 4 vCPUs (Intel Xeon).", "r²SCAN+rVV10 points that relax a cluster (first steps chosen on PET-MAD-S v1.6.0, corrected to them), in our DFT code, 2 runs (49 atoms): 25 to 31 s each on one H100.", "r²SCAN+rVV10 points that relax a cluster, with the search for lower states (first steps chosen on PET-MAD-S v1.6.0, corrected to them), in our DFT code (49 atoms): 27 s on one H100.", "PBEsol scan of a sheet's lattice constant in our DFT code (3 atoms): 14 s on 8 vCPUs (AMD EPYC).", "PBEsol relaxation of a clean slab in our DFT code, 2 runs (48 atoms): 10 to 59 s each on 16 vCPUs (AMD EPYC).", "rev-vdW-DF2 scan of a sheet's lattice constant in our DFT code (3 atoms): 22 s on 8 vCPUs (AMD EPYC).", "rev-vdW-DF2 relaxation of a clean slab in our DFT code, 2 runs (48 atoms): 15 to 73 s each on 16 vCPUs (AMD EPYC).", "r²SCAN+rVV10 single point of a clean slab, with the search for lower states, in our DFT code (48 atoms): 196 s on 16 vCPUs (AMD EPYC).", "r²SCAN+rVV10 states of a free atom in our DFT code (1 atoms): 148 s on 8 vCPUs (AMD EPYC).", "r²SCAN+rVV10 single point of a clean slab, for its band edges, in our DFT code (48 atoms): 8 s on one H100.", "PBEsol single point of a clean slab, with the search for lower states, in our DFT code (48 atoms): 48 s on 16 vCPUs (AMD EPYC).", "PBEsol states of a free atom in our DFT code (1 atoms): 70 s on 8 vCPUs (AMD EPYC).", "rev-vdW-DF2 single point of a clean slab, with the search for lower states, in our DFT code (48 atoms): 58 s on 16 vCPUs (AMD EPYC).", "rev-vdW-DF2 states of a free atom in our DFT code (1 atoms): 54 s on 8 vCPUs (AMD EPYC).", "HSE06+D3(BJ) single point of a clean slab, with the search for lower states, in our DFT code (48 atoms): 37 s on one H200.", "HSE06+D3(BJ) states of a free atom in our DFT code (1 atoms): 107 s on 8 vCPUs (AMD EPYC).", "HSE06+D3(BJ) single point of a clean slab, for its band edges, in our DFT code (48 atoms): 8 s on one H200."]}